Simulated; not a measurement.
{"title": "Diffusion of I through WC, as an interstitial", "series": ["I in conducting carbides, between the sites", "Light impurities in WC, between the sites"], "method": "Plane-wave PAW DFT in VASP 6.6.1, in a neutral periodic cell of the ideal crystal, of fixed size, with no spin–orbit coupling. The supercells have no spin, though PBEsol tested the guest's main structures for a moment. The learned potentials PET-OMat-S 1.0 and PET-MAD-S 1.6 proposed structures and shaped the optimiser's steps, and give none of the values. r²SCAN relaxed them with quicker settings: a coarse 2×2×2 k-mesh, a smearing of 0.2 eV, a cutoff of 400 eV, and softer PAW datasets, some with fewer semicore shells. Those also gave the guest's force constants, by central differences with the host held still. Its final energies are single points at 500 eV, with the recommended or harder datasets, on a 5×5×5 mesh in the coarse mesh's density (Harris's energy), extrapolated from a smearing of 0.1 eV to none. For those each structure was given any symmetry that it had within 0.1 Å, and stretched to those datasets' lattice, which was relaxed at 800 eV. r²SCAN+rVV10, PBEsol and RPBE gave single points at those structures on the coarse mesh, stretched to each one's own lattice (for r²SCAN+rVV10 only to first order, by the pressure), and take r²SCAN's correction for the mesh and its force constants. Each relaxed its own gases and elements.", "search": "Between them the potentials found 35 forms and tried 281 paths. r²SCAN's runs on those that could matter numbered 109 for single points, 9 for relaxations and 17 for searches for saddles. Each new saddle that converged was followed down to its ends. Twenty random cases were searched again, harder and from another seed but with the same potentials. They gave no path that was over 0.02 eV (1%) lower. The guest may push out a host atom that stays near, but the crystal has no other defect. In a real film, grain boundaries are often much faster than the lattice.", "definitions": "A migration barrier is the highest saddle of the lowest path found on which the guest can travel without end in those directions, over its lowest form. Directions are on the conventional cell's three axes. The diffusivity is a lone interstitial's, from harmonic transition-state theory for each hop found, summed over the crystal's network of them. It counts only the guest's own vibrations, and leaves out the host's, tunnelling, recrossing, expansion, melting and changes of phase. The theory fails where a barrier is under a few kT, and an error of 0.1 eV is 0.75 decades at 400 °C. The activation energy and D₀ are those of the tangent to ln D against 1/kT. The permeability is the interstitials' steady flux times a film's thickness, with 1 bar of each named gas on one side and no guest on the other. It assumes a dilute solution, surfaces in equilibrium with the gases, and that no compound of the guest forms, so under a reactive gas it's only a coefficient, to be scaled down to the guest's real activity. A relaxation volume is the defect's swelling of the crystal at a fixed shape: the rise in the cell's pressure times its volume, over the bulk modulus for an even scaling of the perfect crystal. A free crystal's can differ much where the crystal is anisotropic or its atoms shift under pressure, and a small one even in sign. The strain energy is roughly what the even swelling would release, and hasn't been taken off.", "known_errors": "We found no sound measurement for this sort of guest and host, so these values are unchecked. In tests, a still finer mesh moved barriers by up to 0.04 eV (3%) in eight cases, harder datasets at 600 eV by up to 0.01 eV (1%) in six, and a self-consistent density by as much in five. The fine mesh's own correction can be 0.2 eV (about 10%), so the path that the coarse one chose may not be quite the lowest. The cell's size wasn't tested. Relaxation volumes come from the coarse mesh, and were up to 12% off for five interstitials, and probably about 20% for copper's vacancy, though one doubtful test gave 50%. A hop that seemed to lie well under the highest had only one single point, which can miss its top.", "doubts": ["Some of these results are doubtful; see the notes after them."], "host": {"name": "WC", "structure": "WC type", "space_group": "P-6m2 (187)", "r²SCAN lattice constants, Å": [2.917, 2.917, 2.839], "r²SCAN bulk modulus, under a uniform stretch with no relaxation, GPa": 405, "supercell": "128 sites, about 11 Å or more from their images", "formation energy, eV per atom": {"r²SCAN": -0.21, "r²SCAN+rVV10": -0.21, "PBEsol": -0.23, "RPBE": -0.19}, "r²SCAN mean Bader charges, e": {"W": 1.43, "C": -1.43}}, "traps": "In r²SCAN, the C vacancy binds this guest by 7.18 eV. In r²SCAN, the W vacancy binds this guest by 11.39 eV. With vacancies in equilibrium, r²SCAN has at most about 10^-37 of the guests as interstitials at 400 °C. So a measured diffusivity would be that much lower, unless the guest moves faster with vacancies, which wasn't calculated. Such traps lower the effective diffusivity, but not the steady permeation by interstitials.", "values": {"migration barrier within the (0 0 1) plane, eV": {"static": {"r²SCAN": 5.9, "r²SCAN+rVV10": 5.94, "PBEsol": 5.78, "RPBE": 5.51}, "with zero-point energies": {"r²SCAN": 5.88, "r²SCAN+rVV10": 5.92, "PBEsol": 5.76, "RPBE": 5.49}}, "migration barrier in all three dimensions, eV": {"static": {"r²SCAN": 6.77, "r²SCAN+rVV10": 6.81, "PBEsol": 7.05, "RPBE": 6.69}, "with zero-point energies": {"r²SCAN": 6.77, "r²SCAN+rVV10": 6.8, "PBEsol": 7.04, "RPBE": 6.68}}, "agreement": "r²SCAN, r²SCAN+rVV10, PBEsol and RPBE put the lowest static barrier from 5.51 to 5.94 eV, a spread of 7% of r²SCAN's value.", "diffusivity in the fastest direction": {"direction, in r²SCAN at 400 °C": "within the (0 0 1) plane", "log₁₀ D, with D in m²/s": {"100 °C": {"r²SCAN": -86.4, "r²SCAN+rVV10": -87.0, "PBEsol": -84.8, "RPBE": -81.1}, "400 °C": {"r²SCAN": -51.0, "r²SCAN+rVV10": -51.3, "PBEsol": -50.1, "RPBE": -48.1}, "800 °C": {"r²SCAN": -34.7, "r²SCAN+rVV10": -34.9, "PBEsol": -34.0, "RPBE": -32.9}}, "activation energy at 400 °C, eV": {"r²SCAN": 5.87, "r²SCAN+rVV10": 5.91, "PBEsol": 5.76, "RPBE": 5.47}, "log₁₀ D₀ at 400 °C, with D₀ in m²/s": {"r²SCAN": -7.1, "r²SCAN+rVV10": -7.1, "PBEsol": -7.0, "RPBE": -7.2}}, "diffusivity in the slowest direction": {"direction, in r²SCAN at 400 °C": "along [0 0 1]", "log₁₀ D, with D in m²/s": {"100 °C": {"r²SCAN": -98.5, "r²SCAN+rVV10": -99.0, "PBEsol": -102.2, "RPBE": -97.3}, "400 °C": {"r²SCAN": -57.7, "r²SCAN+rVV10": -58.0, "PBEsol": -59.8, "RPBE": -57.1}, "800 °C": {"r²SCAN": -38.9, "r²SCAN+rVV10": -39.1, "PBEsol": -40.1, "RPBE": -38.5}}, "activation energy at 400 °C, eV": {"r²SCAN": 6.76, "r²SCAN+rVV10": 6.8, "PBEsol": 7.04, "RPBE": 6.68}, "log₁₀ D₀ at 400 °C, with D₀ in m²/s": {"r²SCAN": -7.1, "r²SCAN+rVV10": -7.1, "PBEsol": -7.1, "RPBE": -7.1}}, "log₁₀ of the permeability in the fastest direction, in atoms m⁻¹ s⁻¹": {"under I₂": {"100 °C": {"r²SCAN": -258.4, "r²SCAN+rVV10": -256.3, "PBEsol": -246.1, "RPBE": -249.1}, "400 °C": {"r²SCAN": -135.7, "r²SCAN+rVV10": -134.6, "PBEsol": -128.9, "RPBE": -130.6}, "800 °C": {"r²SCAN": -78.8, "r²SCAN+rVV10": -78.1, "PBEsol": -74.5, "RPBE": -75.6}}, "under HI and H₂": {"100 °C": {"r²SCAN": -260.1, "r²SCAN+rVV10": -257.9, "PBEsol": -247.9, "RPBE": -250.3}, "400 °C": {"r²SCAN": -136.9, "r²SCAN+rVV10": -135.6, "PBEsol": -130.1, "RPBE": -131.5}, "800 °C": {"r²SCAN": -79.7, "r²SCAN+rVV10": -78.9, "PBEsol": -75.4, "RPBE": -76.3}}}}, "the lowest form, in r²SCAN": {"form": "The guest is on a site of C, 0.09 Å from its centre. Site with no atom of its own within 0.7 Å: C (2.8 Å from the guest). An atom of C (2.8 Å from the guest) lies off the sites, or shares one. An atom of C (2.8 Å from the guest) lies off the sites, or shares one.", "guest's nearest atoms' distances, Å": {"W": [2.44, 2.44, 2.45, 2.45, 2.46, 2.47], "C": [2.8, 2.8, 2.93, 2.94, 2.94, 2.99, 2.99, 3.0, 3.0]}, "guest's Bader charge, e": -0.26, "guest's Bader volume, Å³": 16.1, "quanta of the guest's vibrations, meV": [33, 35, 37], "relaxation volume, Å³": 26.6, "strain energy of the fixed cell, eV": 0.67, "atoms around the guest (x y z from it, Å)": "W -1.62 0.88 -1.61; W 1.62 0.88 -1.61; W -1.77 0.93 1.41; W 1.77 0.93 1.41; W 0.00 -2.00 1.44; W 0.00 -1.88 -1.60; C -0.65 -0.22 2.72; C 0.65 -0.22 2.72; C 0.00 -0.05 -2.93; C -1.51 2.52 -0.09; C 1.51 2.52 -0.09; C 2.99 -0.04 -0.10; C -2.99 -0.04 -0.10; C 1.47 -2.62 -0.08; C -1.47 -2.62 -0.08"}, "the highest saddle for travel in all three dimensions, in r²SCAN": {"on a hop in which": "an atom of W moves 1.17 Å", "form": "The guest lies 0.87 Å from the nearest site, which is one of W. Site with no atom of its own within 0.7 Å: W (0.9 Å from the guest). An atom of W (2.2 Å from the guest) lies off the sites, or shares one.", "guest's nearest atoms' distances, Å": {"C": [1.94, 1.99], "W": [2.24, 2.43, 2.43]}, "guest's Bader charge, e": 0.6, "guest's Bader volume, Å³": 14.3, "quanta of the guest's vibrations, meV": [24, 31, 51], "relaxation volume, Å³": 30.0, "strain energy of the fixed cell, eV": 0.85, "atoms around the guest (x y z from it, Å)": "C -0.89 -0.52 -1.64; C -0.88 -0.51 1.71; W 1.92 1.11 0.27; W -0.80 -2.29 0.07; W -2.38 0.45 0.07; C 2.35 -0.42 -1.36; C 0.81 2.25 -1.36; C 2.35 -0.51 1.57; C 0.74 2.29 1.57; W 0.78 0.45 -2.79; W 0.77 0.44 2.91; W 2.24 -2.14 0.07; W -0.73 3.01 0.07; C -2.18 2.13 -1.36; C 0.75 -2.96 -1.36; C -2.19 2.14 1.49; C 0.75 -2.96 1.49"}, "path": {"about": "These hops can be repeated without end, with any steps between forms that differ by under 0.35 Å, which are taken to have no barrier and aren't listed. Energies here are r²SCAN's with the quicker settings, which can be 0.1 eV or more off, over form A, which is the lowest. A form with no energy wasn't fully relaxed in DFT, and its shape may be a learned potential's.", "forms": {"A": {"energy, eV": 0.0, "form": "The guest is on a site of C, 0.09 Å from its centre. Site with no atom of its own within 0.7 Å: C (2.8 Å from the guest). An atom of C (2.8 Å from the guest) lies off the sites, or shares one. An atom of C (2.8 Å from the guest) lies off the sites, or shares one.", "guest's nearest atoms' distances, Å": {"W": [2.44, 2.44, 2.45, 2.45, 2.46, 2.47], "C": [2.8, 2.8, 2.93, 2.94, 2.94, 2.99, 2.99, 3.0, 3.0]}}, "B": {"energy, eV": 0.12, "form": "The guest is on a site of C, 0.09 Å from its centre. Site with no atom of its own within 0.7 Å: C (2.8 Å from the guest). An atom of C (2.8 Å from the guest) lies off the sites, or shares one. An atom of C (2.9 Å from the guest) lies off the sites, or shares one.", "guest's nearest atoms' distances, Å": {"W": [2.44, 2.45, 2.45, 2.45, 2.46, 2.46], "C": [2.8, 2.86, 2.94, 2.96, 2.96, 2.96, 2.96, 3.01, 3.01]}}, "C": {"energy, eV": null, "form": "The guest is on a site of C, 0.15 Å from its centre. Site with no atom of its own within 0.7 Å: C (2.7 Å from the guest). An atom of C (2.7 Å from the guest) lies off the sites, or shares one. An atom of C (2.8 Å from the guest) lies off the sites, or shares one.", "guest's nearest atoms' distances, Å": {"W": [2.44, 2.44, 2.45, 2.46, 2.48, 2.48], "C": [2.7, 2.78, 2.96, 2.97, 2.97, 2.97, 2.99, 3.03, 3.04]}}, "D": {"energy, eV": 2.52, "form": "The guest is on a site of C, 0.26 Å from its centre. An atom of C (2.3 Å from the guest) lies off the sites, or shares one.", "guest's nearest atoms' distances, Å": {"C": [2.3, 2.79, 2.79, 2.87, 2.87, 2.95, 2.95], "W": [2.35, 2.35, 2.49, 2.49, 2.49, 2.49]}}, "E": {"energy, eV": 5.43, "form": "The guest is on a site of W, 0.55 Å from its centre. An atom of W (2.4 Å from the guest) lies off the sites, or shares one.", "guest's nearest atoms' distances, Å": {"C": [2.02, 2.35, 2.35, 2.46], "W": [2.39, 2.6, 2.62]}}, "F": {"energy, eV": 4.85, "form": "The guest is on a site of W, 0.48 Å from its centre. Site with no atom of its own within 0.7 Å: C (2.6 Å from the guest). An atom of W (2.4 Å from the guest) lies off the sites, or shares one. An atom of C (3.9 Å from the guest) lies off the sites, or shares one.", "guest's nearest atoms' distances, Å": {"C": [2.04, 2.3, 2.35, 2.49, 2.62], "W": [2.41, 2.63, 2.65]}}, "G": {"energy, eV": 5.65, "form": "The guest lies 0.79 Å from the nearest site, which is one of W. Site with no atom of its own within 0.7 Å: W (0.8 Å from the guest). An atom of W (2.3 Å from the guest) stands on a site of C. An atom of C (4.4 Å from the guest) lies off the sites, or shares one.", "guest's nearest atoms' distances, Å": {"C": [2.03, 2.03, 2.5, 2.5, 2.62], "W": [2.34, 2.55, 2.56, 2.56]}}}, "hops": [{"from": "A", "to": "B", "top, eV": null, "note": "No saddle was shown to join these forms. The path is a learned potential's or a straight one, which DFT checked only by single points."}, {"from": "C", "to": "D", "top, eV": null, "note": "No saddle was shown to join these forms. The path is a learned potential's or a straight one, which DFT checked only by single points."}, {"from": "D", "to": "E", "in which": "an atom of C moves 1.75 Å, an atom of W moves 1.5 Å and the guest moves 1.49 Å", "top, eV": 5.89}, {"from": "E", "to": "F", "top, eV": null, "note": "No saddle was shown to join these forms. The path is a learned potential's or a straight one, which DFT checked only by single points."}, {"from": "F", "to": "G", "in which": "an atom of W moves 0.88 Å", "top, eV": 5.7}, {"from": "G", "to": "F", "in which": "an atom of W moves 0.88 Å", "top, eV": 5.7}, {"from": "F", "to": "E", "top, eV": null, "note": "No saddle was shown to join these forms. The path is a learned potential's or a straight one, which DFT checked only by single points."}, {"from": "E", "to": "D", "in which": "an atom of C moves 1.75 Å, an atom of W moves 1.5 Å and the guest moves 1.49 Å", "top, eV": 5.89}, {"from": "D", "to": "C", "top, eV": null, "note": "No saddle was shown to join these forms. The path is a learned potential's or a straight one, which DFT checked only by single points."}, {"from": "B", "to": "A", "top, eV": null, "note": "No saddle was shown to join these forms. The path is a learned potential's or a straight one, which DFT checked only by single points."}]}, "notes_on_the_results": {"doubts": ["The fixed cell holds 0.67 eV of strain with the lowest interstitial, and in a larger one its energy would probably be lower by half of that or more.", "The fixed cell holds 0.85 eV of strain with the highest saddle of a further direction, and in a larger one its energy would probably be lower by half of that or more.", "The hop that limits travel within the (0 0 1) plane has no final energy, so that barrier is rougher.", "At a limiting saddle it's mostly the host's atoms that move, so its prefactor assumes a quantum of 20 meV for them.", "The barrier rests on a hop that DFT checked only by single points, as no descent from a saddle confirmed it. Without that hop the quicker settings give 6.32 eV, in place of 5.93.", "So high a barrier has many rival paths, and may be too high."]}, "run_times": ["a perfect crystal, relaxed in r²SCAN in VASP, 4 runs (1 to 2 atoms): 68 to 289 s each on 32 vCPUs (AMD EPYC, Intel Xeon).", "a perfect crystal, relaxed in PBEsol in VASP, 3 runs (1 to 2 atoms): 49 to 114 s each on 32 vCPUs (AMD EPYC).", "a perfect crystal, relaxed in RPBE in VASP, 3 runs (1 to 2 atoms): 35 to 168 s each on 32 vCPUs (AMD EPYC, Intel Xeon).", "a perfect crystal, relaxed in r²SCAN+rVV10 in VASP, 3 runs (1 to 2 atoms): 68 to 114 s each on 32 vCPUs (AMD EPYC).", "a reference gas, relaxed in r²SCAN in VASP, with its vibrations, 3 runs (2 atoms): 191 to 381 s each on 16 vCPUs (AMD EPYC, Intel Xeon).", "a reference gas, relaxed in PBEsol in VASP, with its vibrations, 3 runs (2 atoms): 65 to 195 s each on 16 vCPUs (AMD EPYC).", "a reference gas, relaxed in RPBE in VASP, with its vibrations, 3 runs (2 atoms): 65 to 102 s each on 16 vCPUs (AMD EPYC).", "a reference gas, relaxed in r²SCAN+rVV10 in VASP, with its vibrations, 3 runs (2 atoms): 435 to 550 s each on 16 vCPUs (AMD EPYC, Intel Xeon).", "single points in r²SCAN and r²SCAN+rVV10 in VASP, with Bader charges by critic2, and r²SCAN's levels on the fine mesh, 7 runs (128 to 129 atoms): 3,180 to 8,037 s each on 32 vCPUs (AMD EPYC, Intel Xeon).", "a PBEsol single point in VASP, on the coarse mesh, 7 runs (128 to 129 atoms): 703 to 985 s each on 16 vCPUs (AMD EPYC, Intel Xeon).", "a RPBE single point in VASP, on the coarse mesh, 7 runs (128 to 129 atoms): 795 to 1,200 s each on 16 vCPUs (Intel Xeon).", "a search for forms and paths with the learned potential PET-OMat-S 1.0, which only proposes structures (129 atoms): 2,103 s on 8 vCPUs (Intel Xeon).", "a search for forms and paths with the learned potential PET-MAD-S 1.6, which only proposes structures (129 atoms): 3,429 s on 8 vCPUs (AMD EPYC).", "the choice of the next runs, with any further paths from the learned potential PET-OMat-S 1.0, 19 runs: 3 to 772 s each on 4 vCPUs (AMD EPYC, Intel Xeon).", "a r²SCAN single point in VASP, to screen a proposed structure, 109 runs (129 atoms): 483 to 1,720 s each on 16 vCPUs (AMD EPYC, Intel Xeon).", "a r²SCAN relaxation in VASP, with the guest's force constants, 9 runs (129 atoms): 1,727 to 8,334 s each on 32 vCPUs (AMD EPYC, Intel Xeon).", "a r²SCAN search for a saddle in VASP, with the guest's force constants and a descent to its ends, 12 runs (129 atoms): 2,124 to 12,053 s each on 32 vCPUs (AMD EPYC, Intel Xeon).", "a r²SCAN search for a saddle in VASP, from an elastic band, with the guest's force constants and a descent to its ends, 5 runs (129 atoms): 8,334 to 16,978 s each on 32 vCPUs (AMD EPYC, Intel Xeon).", "PBEsol single points in VASP, with and without spin, 2 runs (129 atoms): 1,598 to 2,485 s each on 16 vCPUs (Intel Xeon)."]}